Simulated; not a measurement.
{"series": "Reactions with HCl in the gas: protolysis, by its H–Cl, at a precursor's Cp", "what_changes": "the precursor, which may be a fragment of one or the product of its earlier exchanges, and may never have been made", "about": "These values are gathered from the members' own records, and the series may have further members that aren't given here. A pair of members is compared in the methods that have both. The methods disagree on it if two put it in opposite orders, each by more than any stated margin, and it's otherwise too close to tell if one is within that margin. Signs are counted likewise. A percentage is null where the mean size is within the margin. Agreement between methods doesn't show that they're right.", "quantities": [{"quantity": "the reaction's enthalpy at 298 K, in kJ/mol", "methods_and_checks": ["Single points in def2-TZVPD in PySCF, on ωB97X-D3(BJ) structures (or in a few cases ωB97X-V's) that the learned potential OrbMol-v2 proposed, with harmonic thermal terms. Each is one reaction of free molecules in the gas, which was listed by rule, and the pair may react faster in another way. Against measurements on small molecules, ωB97M-V missed three of our five marks. Its reaction enthalpies are off by 7 kJ/mol on average (8%) in 27 cases with no transition metal, which passed, and by 20 (24%) in 14 with one, which missed. Its 16 rates of abstraction are off threefold on average, which passed. Its 12 other rates are off twentyfold, and their changes between like cases by 106%, which missed. The worst are its only two of transition metals: Ti(NMe2)4 with NH3 is ten million times too slow, for no known reason, and Fe(CO)4 with H2, which changes spin, 20,000 times too fast. Its 20 activation energies are off by 7 kJ/mol (42%), which missed. In that order CCSD(T), which lacks that Ti case, is off by 6%, 16%, elevenfold, eightfold and 21%. Four more cases have no calculated rate. Nearly all the rates are of silanes and germanes, and none is of Mo, W, Ru, Rh or Ir, nor of an exchange between centres, a silylation, an addition to an oxo or a transfer of O."], "members": [{"member": "CoCp(CO)2 + HCl → CoCl(CO)2 + CpH (Cp is cyclopentadienyl, C5H5) (CoCl(CO)2 as a triplet)", "note": "Its own record has doubts.", "ωB97M-V": 25.4, "PW6B95-D3(BJ)": 38.5, "PBE0-D3(BJ)": 37.3, "r²SCAN-D4": 90.3}, {"member": "CoCp2 + HCl → CoCpCl + CpH (Cp is cyclopentadienyl, C5H5) (CoCpCl as a quartet)", "note": "Its own record has doubts.", "ωB97M-V": -6.3, "PW6B95-D3(BJ)": 6.8, "PBE0-D3(BJ)": -5.6, "r²SCAN-D4": 42.7}, {"member": "Cu(P(CH3)3)Cp + HCl → Cu(P(CH3)3)Cl + CpH (Cp is cyclopentadienyl, C5H5)", "ωB97M-V": -50.5, "PW6B95-D3(BJ)": -46.0, "PBE0-D3(BJ)": -51.9, "r²SCAN-D4": -41.8}, {"member": "Hf(N(CH3)2)3Cp + HCl → Hf(N(CH3)2)3Cl + CpH (Cp is cyclopentadienyl, C5H5)", "note": "Its own record has doubts.", "ωB97M-V": -31.5, "PW6B95-D3(BJ)": -29.1, "PBE0-D3(BJ)": -38.5, "r²SCAN-D4": -42.1}, {"member": "InCp + HCl → InCl + CpH (Cp is cyclopentadienyl, C5H5)", "ωB97M-V": -29.0, "PW6B95-D3(BJ)": -23.5, "PBE0-D3(BJ)": -28.0, "r²SCAN-D4": -25.0}, {"member": "Ir(C2H4)2Cp + HCl → Ir(C2H4)2Cl + CpH (Cp is cyclopentadienyl, C5H5)", "note": "Its own record has doubts.", "ωB97M-V": 122.5, "PW6B95-D3(BJ)": 114.2, "PBE0-D3(BJ)": 114.9, "r²SCAN-D4": 103.2}, {"member": "Ir(CH2CHCHCH2)Cp + HCl → Ir(CH2CHCHCH2)Cl + CpH (Cp is cyclopentadienyl, C5H5)", "ωB97M-V": 114.2, "PW6B95-D3(BJ)": 109.0, "PBE0-D3(BJ)": 108.1, "r²SCAN-D4": 94.5}, {"member": "Ir(cod)Cp + HCl → Ir(cod)Cl + CpH (cod is 1,5-cyclooctadiene, C8H12) (Cp is cyclopentadienyl, C5H5)", "note": "Its own record has doubts.", "ωB97M-V": 110.4, "PW6B95-D3(BJ)": 100.5, "PBE0-D3(BJ)": 100.7, "r²SCAN-D4": 88.5}, {"member": "IrCp(CO)2 + HCl → IrCl(CO)2 + CpH (Cp is cyclopentadienyl, C5H5)", "note": "Its own record has doubts.", "ωB97M-V": 104.6, "PW6B95-D3(BJ)": 99.6, "PBE0-D3(BJ)": 96.7, "r²SCAN-D4": 83.8}, {"member": "MgCp2 + HCl → MgCpCl + CpH (Cp is cyclopentadienyl, C5H5)", "note": "Its own record has doubts.", "ωB97M-V": -46.0, "PW6B95-D3(BJ)": -40.7, "PBE0-D3(BJ)": -42.7, "r²SCAN-D4": -41.0}, {"member": "MnCp2 + HCl → MnCpCl + CpH (Cp is cyclopentadienyl, C5H5) (MnCp2 as a sextet) (MnCpCl as a sextet)", "note": "Its own record has doubts.", "ωB97M-V": -48.9, "PW6B95-D3(BJ)": -47.6, "PBE0-D3(BJ)": -54.3, "r²SCAN-D4": -54.5}, {"member": "Mo(CH2CHCH2)Cp(CO)2 + HCl → Mo(CH2CHCH2)Cl(CO)2 + CpH (Cp is cyclopentadienyl, C5H5)", "ωB97M-V": 120.3, "PW6B95-D3(BJ)": 117.4, "PBE0-D3(BJ)": 109.9, "r²SCAN-D4": 101.2}, {"member": "MoCp(CO)2(NO) + HCl → MoCl(CO)2(NO) + CpH (Cp is cyclopentadienyl, C5H5)", "ωB97M-V": 104.3, "PW6B95-D3(BJ)": 102.8, "PBE0-D3(BJ)": 97.9, "r²SCAN-D4": 90.2}, {"member": "MoCp2Cl2 + HCl → MoCpCl3 + CpH (Cp is cyclopentadienyl, C5H5) (MoCpCl3 as a triplet)", "note": "Its own record has doubts.", "ωB97M-V": 54.7, "PW6B95-D3(BJ)": 61.6, "PBE0-D3(BJ)": 43.2, "r²SCAN-D4": 25.2}, {"member": "MoH2Cp2 + HCl → MoH2CpCl + CpH (Cp is cyclopentadienyl, C5H5)", "ωB97M-V": 128.2, "PW6B95-D3(BJ)": 130.9, "PBE0-D3(BJ)": 128.6, "r²SCAN-D4": 116.1}, {"member": "MoHCp(CO)3 + HCl → MoHCl(CO)3 + CpH (Cp is cyclopentadienyl, C5H5)", "ωB97M-V": 141.7, "PW6B95-D3(BJ)": 137.5, "PBE0-D3(BJ)": 129.8, "r²SCAN-D4": 119.9}, {"member": "NbCp(CO)4 + HCl → NbCl(CO)4 + CpH (Cp is cyclopentadienyl, C5H5)", "note": "Its own record has doubts.", "ωB97M-V": 107.6, "PW6B95-D3(BJ)": 109.9, "PBE0-D3(BJ)": 102.1, "r²SCAN-D4": 91.1}, {"member": "NbH3Cp2 + HCl → NbH3CpCl + CpH (Cp is cyclopentadienyl, C5H5)", "ωB97M-V": 83.2, "PW6B95-D3(BJ)": 88.9, "PBE0-D3(BJ)": 84.2, "r²SCAN-D4": 72.4}, {"member": "Ni(CH2CHCH2)Cp + HCl → Ni(CH2CHCH2)Cl + CpH (Cp is cyclopentadienyl, C5H5)", "note": "Its own record has doubts.", "ωB97M-V": 45.2, "PW6B95-D3(BJ)": 47.8, "PBE0-D3(BJ)": 44.2, "r²SCAN-D4": 57.3}, {"member": "NiCp(NO) + HCl → NiCl(NO) + CpH (Cp is cyclopentadienyl, C5H5)", "note": "Its own record has doubts.", "ωB97M-V": 35.8, "PW6B95-D3(BJ)": 43.9, "PBE0-D3(BJ)": 38.2, "r²SCAN-D4": 62.3}, {"member": "NiCp2 + HCl → NiCpCl + CpH (Cp is cyclopentadienyl, C5H5) (NiCp2 as a triplet) (NiCpCl as a triplet)", "note": "Its own record has doubts.", "ωB97M-V": 8.1, "PW6B95-D3(BJ)": 11.9, "PBE0-D3(BJ)": 5.9, "r²SCAN-D4": 14.9}, {"member": "Pt(CH3)3Cp + HCl → Pt(CH3)3Cl + CpH (Cp is cyclopentadienyl, C5H5)", "note": "Its own record has doubts.", "ωB97M-V": 47.8, "PW6B95-D3(BJ)": 43.6, "PBE0-D3(BJ)": 40.7, "r²SCAN-D4": 32.7}, {"member": "Rh(C2H4)2Cp + HCl → Rh(C2H4)2Cl + CpH (Cp is cyclopentadienyl, C5H5)", "note": "Its own record has doubts.", "ωB97M-V": 91.0, "PW6B95-D3(BJ)": 87.3, "PBE0-D3(BJ)": 87.2, "r²SCAN-D4": 86.4}, {"member": "Rh(CH2CHCHCH2)Cp + HCl → Rh(CH2CHCHCH2)Cl + CpH (Cp is cyclopentadienyl, C5H5)", "note": "Its own record has doubts.", "ωB97M-V": 97.8, "PW6B95-D3(BJ)": 96.1, "PBE0-D3(BJ)": 93.4, "r²SCAN-D4": 90.3}, {"member": "Rh(cod)Cp + HCl → Rh(cod)Cl + CpH (cod is 1,5-cyclooctadiene, C8H12) (Cp is cyclopentadienyl, C5H5)", "ωB97M-V": 80.0, "PW6B95-D3(BJ)": 74.9, "PBE0-D3(BJ)": 74.4, "r²SCAN-D4": 73.4}, {"member": "RhCp(CO)2 + HCl → RhCl(CO)2 + CpH (Cp is cyclopentadienyl, C5H5)", "note": "Its own record has doubts.", "ωB97M-V": 98.1, "PW6B95-D3(BJ)": 99.8, "PBE0-D3(BJ)": 97.2, "r²SCAN-D4": 98.2}, {"member": "Ru(C2H5)Cp(CO)2 + HCl → Ru(C2H5)Cl(CO)2 + CpH (Cp is cyclopentadienyl, C5H5)", "note": "Its own record has doubts.", "ωB97M-V": 105.2, "PW6B95-D3(BJ)": 96.8, "PBE0-D3(BJ)": 95.7, "r²SCAN-D4": 89.2}, {"member": "Ru(CH3)Cp(CO)2 + HCl → Ru(CH3)Cl(CO)2 + CpH (Cp is cyclopentadienyl, C5H5)", "note": "Its own record has doubts.", "ωB97M-V": 124.8, "PW6B95-D3(BJ)": 115.3, "PBE0-D3(BJ)": 110.6, "r²SCAN-D4": 100.2}, {"member": "RuCp2 + HCl → RuCpCl + CpH (Cp is cyclopentadienyl, C5H5)", "ωB97M-V": 196.3, "PW6B95-D3(BJ)": 195.8, "PBE0-D3(BJ)": 194.3, "r²SCAN-D4": 186.0}, {"member": "Sc(Me-amd)Cp2 + HCl → Sc(Me-amd)CpCl + CpH (Me-amd is N,N'-dimethylacetamidinate, C4H9N2) (Cp is cyclopentadienyl, C5H5)", "note": "Its own record has doubts.", "ωB97M-V": -28.1, "PW6B95-D3(BJ)": -22.5, "PBE0-D3(BJ)": -30.6, "r²SCAN-D4": -30.1}, {"member": "ScCp2Cl + HCl → ScCpCl2 + CpH (Cp is cyclopentadienyl, C5H5)", "ωB97M-V": 1.8, "PW6B95-D3(BJ)": 7.1, "PBE0-D3(BJ)": 0.2, "r²SCAN-D4": -2.0}, {"member": "ScCp3 + HCl → ScCp2Cl + CpH (Cp is cyclopentadienyl, C5H5)", "ωB97M-V": -96.0, "PW6B95-D3(BJ)": -83.8, "PBE0-D3(BJ)": -98.3, "r²SCAN-D4": -96.5}, {"member": "TaCp(CO)4 + HCl → TaCl(CO)4 + CpH (Cp is cyclopentadienyl, C5H5)", "ωB97M-V": 95.2, "PW6B95-D3(BJ)": 98.1, "PBE0-D3(BJ)": 90.4, "r²SCAN-D4": 79.7}, {"member": "TaH3Cp2 + HCl → TaH3CpCl + CpH (Cp is cyclopentadienyl, C5H5)", "ωB97M-V": 67.8, "PW6B95-D3(BJ)": 76.1, "PBE0-D3(BJ)": 70.8, "r²SCAN-D4": 58.8}, {"member": "Ti(CH3)2Cp2 + HCl → Ti(CH3)2CpCl + CpH (Cp is cyclopentadienyl, C5H5)", "note": "Its own record has doubts.", "ωB97M-V": -22.1, "PW6B95-D3(BJ)": -12.1, "PBE0-D3(BJ)": -25.9, "r²SCAN-D4": -32.0}, {"member": "Ti(N(CH3)2)3Cp + HCl → Ti(N(CH3)2)3Cl + CpH (Cp is cyclopentadienyl, C5H5)", "note": "Its own record has doubts.", "ωB97M-V": -51.6, "PW6B95-D3(BJ)": -45.0, "PBE0-D3(BJ)": -56.1, "r²SCAN-D4": -59.6}, {"member": "TiCpCl3 + HCl → TiCl4 + CpH (Cp is cyclopentadienyl, C5H5)", "ωB97M-V": 34.5, "PW6B95-D3(BJ)": 38.4, "PBE0-D3(BJ)": 31.4, "r²SCAN-D4": 18.2}, {"member": "WH2Cp2 + HCl → WH2CpCl + CpH (Cp is cyclopentadienyl, C5H5)", "note": "Its own record has doubts.", "ωB97M-V": 120.3, "PW6B95-D3(BJ)": 124.8, "PBE0-D3(BJ)": 122.1, "r²SCAN-D4": 108.0}, {"member": "YCp3 + HCl → YCp2Cl + CpH (Cp is cyclopentadienyl, C5H5)", "note": "Its own record has doubts.", "ωB97M-V": -44.7, "PW6B95-D3(BJ)": -37.4, "PBE0-D3(BJ)": -49.6, "r²SCAN-D4": -50.2}], "agreement": {"margin": 4.0, "all methods": {"on_each_member's_sign": {"agree": 37, "disagree": 1, "too_close_to_tell": 1}, "on_each_pair's_order": {"agree": 646, "disagree": 30, "too_close_to_tell": 65}}, "PW6B95-D3(BJ) against ωB97M-V": {"on_each_member's_sign": {"agree": 37, "disagree": 1, "too_close_to_tell": 1}, "on_each_pair's_order": {"agree": 693, "disagree": 1, "too_close_to_tell": 47}, "mean_difference": 1.94, "mean_absolute_difference_as_percent_of_the_mean_size": 7.4, "mean_absolute_difference_in_changes_between_members_as_percent_of_their_mean_size": 8.8}, "PBE0-D3(BJ) against ωB97M-V": {"on_each_member's_sign": {"agree": 38, "disagree": 0, "too_close_to_tell": 1}, "on_each_pair's_order": {"agree": 690, "disagree": 2, "too_close_to_tell": 49}, "mean_difference": -3.68, "mean_absolute_difference_as_percent_of_the_mean_size": 6.7, "mean_absolute_difference_in_changes_between_members_as_percent_of_their_mean_size": 6.9}, "r²SCAN-D4 against ωB97M-V": {"on_each_member's_sign": {"agree": 37, "disagree": 1, "too_close_to_tell": 1}, "on_each_pair's_order": {"agree": 654, "disagree": 30, "too_close_to_tell": 57}, "mean_difference": -5.44, "mean_absolute_difference_as_percent_of_the_mean_size": 19.4, "mean_absolute_difference_in_changes_between_members_as_percent_of_their_mean_size": 22.2}}}, {"quantity": "the enthalpy of the fastest path's highest saddle over the free reactants at 298 K, in kJ/mol", "methods_and_checks": ["Single points in def2-TZVPD in PySCF, on ωB97X-D3(BJ) structures (or in a few cases ωB97X-V's) that the learned potential OrbMol-v2 proposed, with harmonic thermal terms. Each is one reaction of free molecules in the gas, which was listed by rule, and the pair may react faster in another way. Against measurements on small molecules, ωB97M-V missed three of our five marks. Its reaction enthalpies are off by 7 kJ/mol on average (8%) in 27 cases with no transition metal, which passed, and by 20 (24%) in 14 with one, which missed. Its 16 rates of abstraction are off threefold on average, which passed. Its 12 other rates are off twentyfold, and their changes between like cases by 106%, which missed. The worst are its only two of transition metals: Ti(NMe2)4 with NH3 is ten million times too slow, for no known reason, and Fe(CO)4 with H2, which changes spin, 20,000 times too fast. Its 20 activation energies are off by 7 kJ/mol (42%), which missed. In that order CCSD(T), which lacks that Ti case, is off by 6%, 16%, elevenfold, eightfold and 21%. Four more cases have no calculated rate. Nearly all the rates are of silanes and germanes, and none is of Mo, W, Ru, Rh or Ir, nor of an exchange between centres, a silylation, an addition to an oxo or a transfer of O."], "members": [{"member": "CoCp(CO)2 + HCl → CoCl(CO)2 + CpH (Cp is cyclopentadienyl, C5H5) (CoCl(CO)2 as a triplet)", "note": "Its own record has doubts.", "ωB97M-V": 51.3, "PW6B95-D3(BJ)": 57.3, "PBE0-D3(BJ)": 48.4, "r²SCAN-D4": 87.9}, {"member": "Cu(P(CH3)3)Cp + HCl → Cu(P(CH3)3)Cl + CpH (Cp is cyclopentadienyl, C5H5)", "ωB97M-V": 4.2, "PW6B95-D3(BJ)": 1.0, "PBE0-D3(BJ)": -13.3, "r²SCAN-D4": -7.5}, {"member": "InCp + HCl → InCl + CpH (Cp is cyclopentadienyl, C5H5)", "ωB97M-V": 42.0, "PW6B95-D3(BJ)": 36.9, "PBE0-D3(BJ)": 20.6, "r²SCAN-D4": 18.4}, {"member": "Ir(CH2CHCHCH2)Cp + HCl → Ir(CH2CHCHCH2)Cl + CpH (Cp is cyclopentadienyl, C5H5)", "ωB97M-V": 120.7, "PW6B95-D3(BJ)": 116.1, "PBE0-D3(BJ)": 100.5, "r²SCAN-D4": 86.2}, {"member": "IrCp(CO)2 + HCl → IrCl(CO)2 + CpH (Cp is cyclopentadienyl, C5H5)", "note": "Its own record has doubts.", "ωB97M-V": 139.3, "PW6B95-D3(BJ)": 130.6, "PBE0-D3(BJ)": 122.0, "r²SCAN-D4": 110.9}, {"member": "MgCp2 + HCl → MgCpCl + CpH (Cp is cyclopentadienyl, C5H5)", "note": "Its own record has doubts.", "ωB97M-V": 19.2, "PW6B95-D3(BJ)": 17.9, "PBE0-D3(BJ)": 10.9, "r²SCAN-D4": 10.3}, {"member": "MnCp2 + HCl → MnCpCl + CpH (Cp is cyclopentadienyl, C5H5) (MnCp2 as a sextet) (MnCpCl as a sextet)", "note": "Its own record has doubts.", "ωB97M-V": 7.7, "PW6B95-D3(BJ)": 5.3, "PBE0-D3(BJ)": -5.5, "r²SCAN-D4": -9.5}, {"member": "Mo(CH2CHCH2)Cp(CO)2 + HCl → Mo(CH2CHCH2)Cl(CO)2 + CpH (Cp is cyclopentadienyl, C5H5)", "ωB97M-V": 128.2, "PW6B95-D3(BJ)": 116.7, "PBE0-D3(BJ)": 115.7, "r²SCAN-D4": 105.9}, {"member": "MoCp(CO)2(NO) + HCl → MoCl(CO)2(NO) + CpH (Cp is cyclopentadienyl, C5H5)", "ωB97M-V": 112.4, "PW6B95-D3(BJ)": 105.3, "PBE0-D3(BJ)": 97.9, "r²SCAN-D4": 87.7}, {"member": "MoCp2Cl2 + HCl → MoCpCl3 + CpH (Cp is cyclopentadienyl, C5H5) (MoCpCl3 as a triplet)", "note": "Its own record has doubts.", "ωB97M-V": 123.9, "PW6B95-D3(BJ)": 128.7, "PBE0-D3(BJ)": 101.1, "r²SCAN-D4": 86.0}, {"member": "MoH2Cp2 + HCl → MoH2CpCl + CpH (Cp is cyclopentadienyl, C5H5)", "ωB97M-V": 119.1, "PW6B95-D3(BJ)": 107.9, "PBE0-D3(BJ)": 105.9, "r²SCAN-D4": 95.5}, {"member": "MoHCp(CO)3 + HCl → MoHCl(CO)3 + CpH (Cp is cyclopentadienyl, C5H5)", "ωB97M-V": 152.6, "PW6B95-D3(BJ)": 144.7, "PBE0-D3(BJ)": 133.1, "r²SCAN-D4": 124.0}, {"member": "NbCp(CO)4 + HCl → NbCl(CO)4 + CpH (Cp is cyclopentadienyl, C5H5)", "note": "Its own record has doubts.", "ωB97M-V": 145.5, "PW6B95-D3(BJ)": 141.6, "PBE0-D3(BJ)": 136.4, "r²SCAN-D4": 128.4}, {"member": "NiCp(NO) + HCl → NiCl(NO) + CpH (Cp is cyclopentadienyl, C5H5)", "note": "Its own record has doubts.", "ωB97M-V": 75.2, "PW6B95-D3(BJ)": 74.8, "PBE0-D3(BJ)": 61.1, "r²SCAN-D4": 75.0}, {"member": "NiCp2 + HCl → NiCpCl + CpH (Cp is cyclopentadienyl, C5H5) (NiCp2 as a triplet) (NiCpCl as a triplet)", "note": "Its own record has doubts.", "ωB97M-V": 53.9, "PW6B95-D3(BJ)": 53.2, "PBE0-D3(BJ)": 34.4, "r²SCAN-D4": 31.9}, {"member": "Rh(C2H4)2Cp + HCl → Rh(C2H4)2Cl + CpH (Cp is cyclopentadienyl, C5H5)", "note": "Its own record has doubts.", "ωB97M-V": 101.8, "PW6B95-D3(BJ)": 93.6, "PBE0-D3(BJ)": 90.3, "r²SCAN-D4": 78.4}, {"member": "Rh(CH2CHCHCH2)Cp + HCl → Rh(CH2CHCHCH2)Cl + CpH (Cp is cyclopentadienyl, C5H5)", "note": "Its own record has doubts.", "ωB97M-V": 101.4, "PW6B95-D3(BJ)": 97.9, "PBE0-D3(BJ)": 88.2, "r²SCAN-D4": 80.8}, {"member": "Rh(cod)Cp + HCl → Rh(cod)Cl + CpH (cod is 1,5-cyclooctadiene, C8H12) (Cp is cyclopentadienyl, C5H5)", "ωB97M-V": 83.2, "PW6B95-D3(BJ)": 75.5, "PBE0-D3(BJ)": 70.6, "r²SCAN-D4": 60.5}, {"member": "Ru(C2H5)Cp(CO)2 + HCl → Ru(C2H5)Cl(CO)2 + CpH (Cp is cyclopentadienyl, C5H5)", "note": "Its own record has doubts.", "ωB97M-V": 132.6, "PW6B95-D3(BJ)": 119.5, "PBE0-D3(BJ)": 109.5, "r²SCAN-D4": 101.4}, {"member": "Ru(CH3)Cp(CO)2 + HCl → Ru(CH3)Cl(CO)2 + CpH (Cp is cyclopentadienyl, C5H5)", "note": "Its own record has doubts.", "ωB97M-V": 130.0, "PW6B95-D3(BJ)": 122.6, "PBE0-D3(BJ)": 113.9, "r²SCAN-D4": 101.2}, {"member": "RuCp2 + HCl → RuCpCl + CpH (Cp is cyclopentadienyl, C5H5)", "ωB97M-V": 156.3, "PW6B95-D3(BJ)": 147.2, "PBE0-D3(BJ)": 143.4, "r²SCAN-D4": 128.7}, {"member": "Sc(Me-amd)Cp2 + HCl → Sc(Me-amd)CpCl + CpH (Me-amd is N,N'-dimethylacetamidinate, C4H9N2) (Cp is cyclopentadienyl, C5H5)", "note": "Its own record has doubts.", "ωB97M-V": 39.2, "PW6B95-D3(BJ)": 28.9, "PBE0-D3(BJ)": 21.9, "r²SCAN-D4": 11.3}, {"member": "ScCp2Cl + HCl → ScCpCl2 + CpH (Cp is cyclopentadienyl, C5H5)", "ωB97M-V": 12.1, "PW6B95-D3(BJ)": 3.0, "PBE0-D3(BJ)": -6.4, "r²SCAN-D4": -17.5}, {"member": "TaCp(CO)4 + HCl → TaCl(CO)4 + CpH (Cp is cyclopentadienyl, C5H5)", "ωB97M-V": 153.5, "PW6B95-D3(BJ)": 149.6, "PBE0-D3(BJ)": 144.8, "r²SCAN-D4": 136.8}, {"member": "TaH3Cp2 + HCl → TaH3CpCl + CpH (Cp is cyclopentadienyl, C5H5)", "ωB97M-V": 164.6, "PW6B95-D3(BJ)": 153.9, "PBE0-D3(BJ)": 155.3, "r²SCAN-D4": 149.0}, {"member": "Ti(CH3)2Cp2 + HCl → Ti(CH3)2CpCl + CpH (Cp is cyclopentadienyl, C5H5)", "note": "Its own record has doubts.", "ωB97M-V": 137.2, "PW6B95-D3(BJ)": 129.3, "PBE0-D3(BJ)": 124.9, "r²SCAN-D4": 116.8}, {"member": "TiCpCl3 + HCl → TiCl4 + CpH (Cp is cyclopentadienyl, C5H5)", "ωB97M-V": 154.7, "PW6B95-D3(BJ)": 144.5, "PBE0-D3(BJ)": 128.3, "r²SCAN-D4": 113.6}, {"member": "WH2Cp2 + HCl → WH2CpCl + CpH (Cp is cyclopentadienyl, C5H5)", "note": "Its own record has doubts.", "ωB97M-V": 110.7, "PW6B95-D3(BJ)": 100.9, "PBE0-D3(BJ)": 100.4, "r²SCAN-D4": 92.4}, {"member": "YCp3 + HCl → YCp2Cl + CpH (Cp is cyclopentadienyl, C5H5)", "note": "Its own record has doubts.", "ωB97M-V": -5.3, "PW6B95-D3(BJ)": -13.1, "PBE0-D3(BJ)": -20.9, "r²SCAN-D4": -30.1}], "agreement": {"margin": 4.0, "all methods": {"on_each_member's_sign": {"agree": 26, "disagree": 3}, "on_each_pair's_order": {"agree": 356, "disagree": 19, "too_close_to_tell": 31}}, "PW6B95-D3(BJ) against ωB97M-V": {"on_each_member's_sign": {"agree": 27, "disagree": 0, "too_close_to_tell": 2}, "on_each_pair's_order": {"agree": 375, "disagree": 3, "too_close_to_tell": 28}, "mean_difference": -6.07, "mean_absolute_difference_as_percent_of_the_mean_size": 7.1, "mean_absolute_difference_in_changes_between_members_as_percent_of_their_mean_size": 8.5}, "PBE0-D3(BJ) against ωB97M-V": {"on_each_member's_sign": {"agree": 26, "disagree": 3}, "on_each_pair's_order": {"agree": 379, "disagree": 3, "too_close_to_tell": 24}, "mean_difference": -15.0, "mean_absolute_difference_as_percent_of_the_mean_size": 15.6, "mean_absolute_difference_in_changes_between_members_as_percent_of_their_mean_size": 9.8}, "r²SCAN-D4 against ωB97M-V": {"on_each_member's_sign": {"agree": 26, "disagree": 3}, "on_each_pair's_order": {"agree": 366, "disagree": 13, "too_close_to_tell": 27}, "mean_difference": -21.1, "mean_absolute_difference_as_percent_of_the_mean_size": 24.7, "mean_absolute_difference_in_changes_between_members_as_percent_of_their_mean_size": 21.3}}}]}